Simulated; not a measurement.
{"step": "CH2OH* → CH2* + OH*", "face": "Ir(100)", "method": "r²SCAN+rVV10 single points in two plane-wave PAW programs, our DFT code and VASP 6.6.1 (at 600 eV, mostly on its GW or hard potentials, with real-space projectors and from a rough start in RPBE), on a saddle and the minima on its two sides, as rev-vdW-DF2 made them from a learned potential's path. They share the slab of 80 atoms, the k-mesh and the smearing. Both values are without spin, so that they can be compared. rev-vdW-DF2 found no moment at the saddle, though r²SCAN may have a lower, magnetic state. The minima needn't be the lowest states of the reactants and products, and a star marks what is adsorbed. This tests the programs, and says nothing of the functional's own error.", "bonded": {"before": "C to 1 Ir; O to 1 Ir", "top": "C to 1 Ir; O to 2 Ir", "after": "C to 2 Ir; O to 2 Ir"}, "top_above_the_minimum_before_it_eV": {"our DFT code": 0.602, "VASP": 0.605, "difference": "0.003 eV, 0.5% of their mean size"}, "top_above_the_minimum_after_it_eV": {"our DFT code": 1.406, "VASP": 1.406, "difference": "0.000 eV, 0.0% of their mean size"}, "run_times": ["r²SCAN+rVV10 single point on a slab in our DFT code, with a search for lower electronic states, 3 runs (85 atoms): 193 to 450 s each on 16 vCPUs (AMD EPYC, Intel Xeon)."]}